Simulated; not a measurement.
{"material": "amorphous Si₅₄Al₄₁La₅ oxide", "family": "silicate, aluminate and oxynitride glasses", "design": {"Al": 41, "Mg": 0, "Sr": 0, "La": 5, "Y": 0, "Sc": 0, "Ta": 0, "Ti": 0, "nitrogen": 0}, "nominal_atomic_percent": {"Si": 19.5, "Al": 14.8, "La": 1.8, "O": 63.9}, "method": "One small cell of this glass, which a learned potential quenched from the melt. r²SCAN in the DFT code relaxed the atoms without spin, in a cell whose volume the potential had set, and HSE06 was run on the result. A gap lies between a cell's highest filled and lowest empty levels at Γ, so tail and defect states count. The formation energy is from the elements' crystals and O₂ and N₂ molecules, with no correction. The quench is many orders of magnitude faster than any real melt's, and the glass has no hydrogen or pores, so a deposited film may be denser or lighter. This composition may crystallise or unmix when it is really melted.", "check_against_measurements": "None of these values has been checked against measurements.", "atoms_in_the_cell": {"Al": 13, "La": 1, "O": 53, "Si": 16}, "shows_crystalline_order": false, "formation_energy_ev_per_atom": -3.02, "r2scan_gap_ev": 4.194, "hse06_gap_ev": 6.045, "relaxation": {"converged": true, "steps": 6, "energy_change_ev": -0.078, "largest_force_left_ev_per_angstrom": 0.045}, "structure_from_the_learned_potential": {"cubic_cell_side_angstrom": 10.446, "positions_angstrom": {"Al": [[0.9, 7.26, 0.306], [10.383, 6.122, 8.393], [8.645, 9.915, 6.382], [1.244, 3.905, 10.3], [5.717, 5.928, 2.112], [4.907, 0.719, 8.301], [9.081, 1.923, 0.05], [1.357, 3.573, 4.656], [1.098, 1.927, 1.826], [7.672, 5.698, 6.904], [7.523, 7.619, 4.28], [2.925, 9.893, 0.311], [4.904, 3.325, 7.229]], "La": [[9.128, 1.716, 4.08]], "O": [[6.145, 2.187, 7.808], [9.518, 0.232, 10.39], [10.349, 7.736, 9.2], [5.869, 0.324, 9.672], [2.608, 10.295, 5.435], [0.107, 2.769, 0.576], [5.884, 7.321, 1.125], [2.246, 4.76, 3.588], [6.691, 4.508, 1.853], [1.626, 3.286, 8.767], [7.97, 7.715, 2.608], [1.356, 0.987, 7.487], [8.435, 9.095, 7.88], [3.96, 7.462, 8.174], [1.02, 2.337, 3.516], [4.849, 0.923, 4.539], [8.283, 1.294, 6.477], [1.777, 8.817, 7.411], [8.009, 8.093, 10.362], [10.355, 10.07, 5.833], [5.761, 1.945, 1.234], [10.147, 4.204, 4.798], [8.277, 2.374, 1.594], [4.246, 10.261, 1.288], [0.752, 5.538, 9.825], [1.576, 0.397, 0.902], [0.211, 8.563, 1.264], [8.565, 6.404, 8.304], [4.496, 4.865, 7.862], [5.796, 6.69, 3.849], [4.049, 2.937, 3.198], [8.516, 2.448, 8.966], [0.506, 6.637, 4.229], [3.444, 10.084, 9.037], [8.457, 6.288, 5.298], [3.049, 7.249, 3.506], [7.819, 9.108, 5.092], [1.364, 6.271, 1.685], [10.168, 0.556, 2.433], [6.218, 6.592, 6.942], [5.123, 3.416, 5.532], [3.909, 6.459, 5.777], [2.074, 3.146, 6.138], [4.135, 5.268, 1.871], [3.738, 2.101, 7.85], [7.834, 3.967, 6.92], [0.229, 5.878, 6.736], [6.832, 9.86, 1.52], [4.681, 8.819, 4.704], [4.899, 10.186, 6.884], [2.337, 8.254, 10.099], [6.686, 2.539, 3.596], [2.327, 3.352, 1.263]], "Si": [[0.006, 10.11, 1.103], [7.759, 2.456, 7.561], [6.821, 2.926, 1.959], [5.167, 2.461, 4.275], [1.741, 6.361, 3.213], [4.663, 6.325, 7.232], [2.13, 2.404, 7.561], [8.728, 7.989, 8.96], [4.355, 7.279, 4.468], [4.256, 10.179, 5.435], [1.376, 10.138, 6.499], [3.271, 4.069, 2.393], [10.052, 5.762, 5.263], [7.178, 8.262, 1.305], [2.905, 8.595, 8.551], [5.689, 0.351, 0.808]]}}, "structure_relaxed_by_dft": {"cubic_cell_side_angstrom": 10.446, "positions_angstrom": {"Al": [[0.909, 7.255, 0.296], [10.359, 6.11, 8.4], [8.65, 9.927, 6.423], [1.238, 3.885, 10.294], [5.698, 5.939, 2.089], [4.928, 0.716, 8.295], [9.068, 1.914, 0.043], [1.33, 3.55, 4.65], [1.087, 1.909, 1.823], [7.672, 5.716, 6.903], [7.522, 7.675, 4.293], [2.944, 9.881, 0.315], [4.906, 3.331, 7.225]], "La": [[9.078, 1.63, 4.027]], "O": [[6.151, 2.188, 7.783], [9.505, 0.224, 10.372], [10.341, 7.723, 9.211], [5.902, 0.338, 9.669], [2.614, 10.289, 5.463], [0.096, 2.759, 0.574], [5.866, 7.355, 1.134], [2.227, 4.741, 3.575], [6.675, 4.512, 1.847], [1.622, 3.271, 8.759], [7.972, 7.749, 2.625], [1.368, 0.963, 7.515], [8.421, 9.098, 7.909], [4.003, 7.466, 8.181], [0.985, 2.308, 3.516], [4.847, 0.928, 4.547], [8.304, 1.311, 6.476], [1.804, 8.798, 7.432], [8.014, 8.09, 10.392], [10.363, 10.032, 5.87], [5.754, 1.961, 1.216], [10.133, 4.207, 4.787], [8.262, 2.345, 1.607], [4.259, 10.262, 1.299], [0.754, 5.53, 9.827], [1.574, 0.387, 0.875], [0.214, 8.556, 1.259], [8.556, 6.41, 8.314], [4.531, 4.877, 7.874], [5.786, 6.7, 3.832], [4.049, 2.942, 3.188], [8.514, 2.475, 8.966], [0.52, 6.638, 4.243], [3.482, 10.077, 9.052], [8.475, 6.327, 5.314], [3.051, 7.254, 3.502], [7.832, 9.181, 5.085], [1.372, 6.281, 1.694], [10.164, 0.536, 2.401], [6.227, 6.626, 6.892], [5.102, 3.435, 5.525], [3.904, 6.461, 5.781], [2.051, 3.129, 6.13], [4.11, 5.275, 1.843], [3.743, 2.099, 7.83], [7.818, 3.984, 6.922], [0.223, 5.841, 6.749], [6.84, 9.881, 1.52], [4.705, 8.82, 4.704], [4.92, 10.171, 6.884], [2.358, 8.245, 10.103], [6.668, 2.543, 3.595], [2.329, 3.336, 1.258]], "Si": [[0.007, 10.096, 1.072], [7.761, 2.472, 7.555], [6.805, 2.931, 1.962], [5.152, 2.467, 4.282], [1.745, 6.355, 3.218], [4.679, 6.332, 7.218], [2.132, 2.385, 7.556], [8.721, 7.995, 8.985], [4.355, 7.284, 4.468], [4.253, 10.177, 5.445], [1.384, 10.117, 6.526], [3.267, 4.072, 2.377], [10.053, 5.761, 5.266], [7.167, 8.28, 1.324], [2.944, 8.597, 8.56], [5.694, 0.362, 0.803]]}}, "run_times": ["a learned potential's quench at 7 K/ps in LAMMPS, 4 melts to a run, 4 runs (399 atoms): 4,347 to 4,374 s each on 4 vCPUs (AMD EPYC).", "a learned potential's quench of 6 small cells in LAMMPS (80 atoms): 234 s on 4 vCPUs (AMD EPYC).", "r²SCAN relaxation, 6 runs (78 to 83 atoms): 23 to 53 s each on 16 vCPUs (AMD EPYC, Intel Xeon).", "r²SCAN single point, 6 runs (78 to 83 atoms): 5 to 18 s each on 16 vCPUs (AMD EPYC, Intel Xeon).", "HSE06 single point, 6 runs (78 to 83 atoms): 10 to 23 s each on 16 vCPUs (AMD EPYC, Intel Xeon)."]}